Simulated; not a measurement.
{"property": "local vibrational modes of a defect", "host": "β-Si₃N₄", "formula": "Si3N4", "defect": "Hf on a site of Si paired with Mg on a site of Si", "symbol": "Hf_Si–Mg_Si", "charge": "-2", "space_group_of_the_host": "P6_3/m", "series": ["Local modes of Mg on a site of Si paired with another defect, in β-Si₃N₄", "Local modes of Hf_Si–Mg_Si in β-Si₃N₄, by charge", "Local modes of Hf_Si–Mg_Si(-2) across hosts"], "method": "Every value is calculated by DFT, and not measured, in the plane-wave PAW program VASP 6.6.1, and is in the meta-GGA r²SCAN unless it's under another method's name. The cell has 84 sites, on the lattice of r²SCAN in our DFT code, with one mean-value k-point, a cutoff of 500 eV and the PAW files Hf_sv_GW, Mg, N_GW_new and Si. Its charge has a uniform background, and its forces no correction for that. Each run began with a rough one in PBEsol, from neutral atoms, whose mismatch in charge can set off a BRMIX warning there. The form and spin that it starts from were the lowest at this charge in HSE06, in a search of many sites, shapes and spins in our DFT code, on an earlier build, in which this charge is stable for some Fermi levels. That leaves out states whose carrier spreads into the host's bands. Such a search misses a lower form in about 4% of cases. r²SCAN relaxed that start, and moved the light atom (Mg#1) by ±0.02 Å along three axes. The other force constants began as the perfect supercell's in r²SCAN, with guessed springs for new bonds. Those that a local mode needs were then calculated, by further moves along it, until at least 95% of it lay along calculated moves. That analysis is by our own code. To compare methods, the screened hybrid HSE06 and the GGAs PBEsol and RPBE were each set to relax the defect in that cell, and to move it there along the highest of those modes, up to three (only the highest of a degenerate set), allowing for a small change in their shape. All keep that one lattice. Each method's own would change its values. There is no dispersion term, spin–orbit coupling, temperature or zero-point expansion of the lattice.", "lab_check": "For modes of heavier atoms, r²SCAN passed a check against 45 measured lines in semiconductors, with none in an oxide. It found no mode for one. Its harmonic values of the rest were 2.0% off on average and 9% at worst, and its changes between defects in one host were 8% off, with the right sign in 269 of the 270 that were over 3%. HSE06 was about 2% off, and PBEsol and RPBE 3 to 4% too low. Over both H and heavier atoms, 45 isotope shifts were 4.6% off. Most of the measured lines were read in abstracts, reviews and tables, and no mode in a gap of the host's bands was among them.", "known_error": "In 95 defects in oxides, nitrides and other crystals with wide gaps, a cell of about twice this size changed local modes by 0.5% on average and 2.6% at most, but for one that relaxed otherwise. A 2×2×2 k-mesh changed those of about 120 defects by 0.2% on average and 3% at most. Harder PAW files at 950 eV changed 115 defects' modes by 0.5% on average and 7% at most. Moving every atom changed three defects' by at most 0.2%. A mode near a band's edge can count as local in one cell and not in another, and one can be missed if it's weakly localised, above all in a gap, or if it lies mostly on a displaced neighbour. Under 1,000 cm⁻¹ HSE06's values, which come from its forces, are now and then rough. ", "definitions": "A local mode here lies outside the perfect crystal's phonon bands (over 1% above their top, or in a gap and 2.5% clear of them), and has at least 30% of its kinetic energy on the light atoms and their neighbours. The defect's other atoms may have modes of their own, which are given apart, and only where they were calculated and lie over 2% above the bands. The point group is that of the atoms within about 3 Å of the defect, to 0.05 Å. Modes that it makes degenerate are given as one, at their mean, since the cell's shape and its k-points can split them, and can lower the point group too. Wavenumbers are harmonic unless they're called anharmonic, and are for each element's commonest isotope. Whether a mode shows in infrared absorption or Raman scattering isn't calculated. A light atom's force constants and own wavenumbers are with every other atom held, along its three principal axes, and aren't lines of a spectrum. Its quartiles are those of the wavenumbers among which its kinetic energy along that axis is shared once all atoms move. Inside the host's bands these are rough, since they rest mostly on the perfect crystal's force constants, and are no sharp lines. A small v is a vacancy.", "structure_in_r²SCAN": {"shape": "One Hf lies on a 4-fold site of Si, with 5 N at 1.89 to 2.74 Å. One Mg lies on a 4-fold site of Si, with 4 N at 1.91 to 1.97 Å. Those two atoms are 3.03 Å apart.", "point_group": "C1, but within 0.15 Å of Cs", "atoms_Å": {"Mg#1": "0.000 0.000 0.000", "N#2": "0.803 -0.453 -1.675", "N#3": "0.784 -0.499 1.672", "N#4": "-1.726 -0.861 -0.020", "N#5": "-0.593 1.882 0.003", "Hf#6": "-2.984 0.551 -0.001", "Si#7": "-1.954 -2.467 0.009"}, "largest_force_left_eV/Å": 0.007}, "electrons_in_r²SCAN": {"net_spin_μB": 0, "least_gap_within_one_spin_at_the_k_point_eV": 4.5, "energies_of_other_net_spins_above_it_unrelaxed_eV": {"2 μB": 4.54}}, "top_of_the_host's_phonon_bands_in_r²SCAN": "1121 cm⁻¹, from the force constants of a perfect cell of 168 sites. Those lack the long-range field of the longest longitudinal optical waves, which may lie higher, or in a gap. Without that field a gap among the optical bands can also close, and a mode in it then isn't listed.", "local_modes": [{"r²SCAN_wavenumber_cm⁻¹": 1221, "degeneracy": 1, "lies": "9% above the host's phonon bands", "motion": "It's mostly a motion of other atoms, with under a tenth of its kinetic energy on Mg#1.", "shares_of_its_kinetic_energy": {"N#2": 0.47, "N#3": 0.26}, "moves_for_a_longest_of_1": {"N#2": "0.80 -0.40 0.44", "N#3": "0.60 -0.30 -0.34", "N#4": "0.00 -0.15 0.00", "Si#7": "-0.01 0.06 0.01"}, "by_method_cm⁻¹": {"r²SCAN": 1221, "HSE06": 1225, "PBEsol": 1204, "RPBE": 1213}, "methods'_range_as_%_of_their_mean": 1.7}, {"r²SCAN_wavenumber_cm⁻¹": 1202, "degeneracy": 1, "lies": "7% above the host's phonon bands", "motion": "It's mostly a motion of other atoms, with under a tenth of its kinetic energy on Mg#1.", "shares_of_its_kinetic_energy": {"N#3": 0.44, "N#2": 0.27}, "moves_for_a_longest_of_1": {"N#2": "-0.63 0.32 -0.34", "N#3": "0.81 -0.40 -0.44", "N#4": "0.01 -0.13 -0.03", "N#5": "0.00 0.00 -0.13"}, "by_method_cm⁻¹": {"r²SCAN": 1202, "HSE06": 1207, "PBEsol": 1186, "RPBE": 1196}, "methods'_range_as_%_of_their_mean": 1.7}, {"r²SCAN_wavenumber_cm⁻¹": 1182, "degeneracy": 1, "lies": "5% above the host's phonon bands, but so near them that the longest longitudinal optical waves, which the cell lacks, may reach it", "motion": "It's mostly a motion of other atoms, with under a tenth of its kinetic energy on Mg#1.", "shares_of_its_kinetic_energy": {"N#4": 0.66, "Si#7": 0.13, "N#3": 0.02}, "moves_for_a_longest_of_1": {"N#3": "-0.14 0.05 0.09", "N#4": "0.08 -1.00 0.01", "N#5": "0.03 0.05 -0.01", "Si#7": "0.05 0.31 -0.01"}, "changes_of_bonds_with_those_moves": {"Mg#1–N#4": 0.42}, "isotopes_in_r²SCAN": [{"change": "¹⁵N in place of ¹⁴N at N#4", "wavenumber_cm⁻¹": 1157, "shift_cm⁻¹": -24.1}], "by_method_cm⁻¹": {"r²SCAN": 1182, "HSE06": 1187, "PBEsol": 1170, "RPBE": 1174}, "methods'_range_as_%_of_their_mean": 1.4}, {"r²SCAN_wavenumber_cm⁻¹": 777, "degeneracy": 1, "lies": "in the gap between the host's phonon bands, from 735 to 854 cm⁻¹, but so near them that the longest longitudinal optical waves, which the cell lacks, may reach it", "motion": "It's mostly a motion of other atoms, with under a tenth of its kinetic energy on Mg#1.", "shares_of_its_kinetic_energy": {"N#4": 0.62, "Si#7": 0.06, "Mg#1": 0.05, "Hf#6": 0.03}, "moves_for_a_longest_of_1": {"Mg#1": "0.21 0.06 0.01", "N#2": "-0.03 0.06 0.08", "N#3": "-0.04 0.06 -0.10", "N#4": "-0.99 0.16 0.01", "N#5": "0.02 -0.09 -0.01", "Hf#6": "0.04 -0.05 0.00", "Si#7": "0.15 0.17 -0.01"}, "changes_of_bonds_with_those_moves": {"Mg#1–N#2": -0.16, "Mg#1–N#3": -0.2, "Mg#1–N#4": 1.03}, "isotopes_in_r²SCAN": [{"change": "²⁶Mg in place of ²⁴Mg at Mg#1", "wavenumber_cm⁻¹": 775, "shift_cm⁻¹": -1.4}, {"change": "¹⁵N in place of ¹⁴N at N#4", "wavenumber_cm⁻¹": 760, "shift_cm⁻¹": -16.6}]}], "light_atoms_in_r²SCAN": [{"atom": "Mg#1", "neighbours_Å": {"N#2": 1.912, "N#3": 1.913, "N#4": 1.929, "N#5": 1.973}, "principal_axes": [{"axis": "0.00 -0.02 1.00", "force_constant_eV/Å²": 24.5, "own_wavenumber_cm⁻¹": 528, "quartiles_cm⁻¹": [270, 450, 660]}, {"axis": "0.90 -0.43 -0.01", "force_constant_eV/Å²": 19.8, "own_wavenumber_cm⁻¹": 473, "quartiles_cm⁻¹": [280, 410, 570]}, {"axis": "0.43 0.90 0.02", "force_constant_eV/Å²": 13.5, "own_wavenumber_cm⁻¹": 391, "quartiles_cm⁻¹": [190, 310, 460]}]}], "bonds_by_method_Å": {"mean from Mg#1 to N#2, N#3, N#4 and N#5": {"r²SCAN": 1.932, "HSE06": 1.935, "PBEsol": 1.933, "RPBE": 1.931}}, "host_crystal": {"primitive_cell_Å": ["0.0000 0.0000 -2.9061", "3.8027 -6.5865 0.0000", "-7.6055 0.0000 0.0000"], "supercell_matrices": {"84 sites": [[2, 1, 0], [2, -1, -1], [-2, 0, -1]]}}, "run_times": ["r²SCAN relaxation, force constants and local modes, in VASP, in the small cell (84 atoms): 3,925 s on 16 vCPUs (AMD EPYC).", "HSE06 relaxation and displacements, in VASP, in the small cell (84 atoms): 1,997 s on 16 vCPUs (AMD EPYC).", "PBEsol relaxation and displacements, in VASP, in the small cell (84 atoms): 402 s on 16 vCPUs (AMD EPYC).", "RPBE relaxation and displacements, in VASP, in the small cell (84 atoms): 343 s on 16 vCPUs (AMD EPYC).", "r²SCAN single point at another spin, in VASP, in the small cell (84 atoms): 178 s on 16 vCPUs (AMD EPYC)."]}